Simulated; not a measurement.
{"formula": "PbBOF3", "space_group": "P2_1/c", "property": "Bader charges", "method": {"name": "r²SCAN+rVV10, with Bader's analysis of the density", "program": "our DFT code", "known_error": "In our tests on over 100 crystals, our DFT code's and VASP's mean charges of an element differed by 0.01 e in the median, and by about 0.3 e at most, in perchlorates, where our DFT code's match a calculation with all the electrons."}, "notes": ["Sites are numbered by element in the order of the structure's list, and are given only where an element's atoms differ by 0.05 e or more.", "A Bader charge is not an oxidation state: in a salt it's usually smaller, and in an alloy it also counts how the atoms share the space.", "Our own script averages the atoms' charges, and gives any maximum of the density on a bond between two like atoms of a non-metal or metalloid to those atoms.", "The values leave out spin–orbit coupling.", "The remaining notes are on the crystal's structure and ground state.", "The gap of a halide in r²SCAN+rVV10 is typically 25 to 35% too narrow, by our tests.", "With spin–orbit coupling a gap in r²SCAN+rVV10 is usually too narrow, so it needn't be nearer the real one than the gap without."], "structure": {"cell": {"a": 4.435, "b": 14.472, "c": 4.359, "beta": 91.77}, "sites": [["Pb", "4e", 0.2063, 0.0913, 0.2546], ["B", "4e", 0.2902, 0.708, 0.6833], ["O", "4e", 0.2045, 0.7151, 0.3661], ["F", "4e", 0.1688, 0.6222, 0.791], ["F", "4e", 0.2497, 0.5034, 0.2719], ["F", "4e", 0.3856, 0.1947, 0.7809]], "relaxed_in": "r²SCAN+rVV10", "starting_structure": "a guess, made by putting other elements into another crystal's structure, and relaxing or resizing it with learned potentials"}, "values": {"mean_charges_e": {"Pb": 1.63, "B": 2.48, "O": -1.61, "F": -0.83}, "charges_of_unlike_sites_e": {"F1": -0.86, "F2": -0.79, "F3": -0.86}, "mean_basin_volumes_Å3": {"Pb": 19.8, "B": 1.1, "O": 12.5, "F": 12.2}}, "ground_state": {"method": "r²SCAN+rVV10", "program": "our DFT code", "energy_above_hull_meV_per_atom": 0, "magnetic_order": "none"}, "run_times": {"this_property": ["Our DFT code, r²SCAN+rVV10 single point with Bader charges (24 atoms, 140 k-points): 23 s on 16 vCPUs (Intel Xeon)."]}}